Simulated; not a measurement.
{"formula": "Y2PtAg3", "space_group": "Pmm2", "property": "electric field gradients and quadrupole couplings", "method": {"name": "r²SCAN", "program": "dft", "known_error": "These runs use's own PAW data, which differ from the ground state's."}, "notes": ["The gradients are for atoms at rest. Vzz is the tensor's principal value of largest size. A site's number counts its element's sites in the structure's order.", "Spin–orbit coupling is left out, which can move the gradients at and beside Pt. In our tests it moved some heavy elements' by next to nothing, and Bi's in Bi₂Se₃ by over half.", "We haven't compared a gradient at Pt with measurement, so the known error doesn't cover it."], "caution": "Some of these results are doubtful; see the notes after them.", "structure": {"cell": {"a": 3.455, "b": 4.691, "c": 8.028}, "sites": [["Y", "1a", 0, 0, 0], ["Y", "1b", 0, 0.5, 0.4364], ["Pt", "1c", 0.5, 0, 0.2979], ["Ag", "1c", 0.5, 0, 0.6352], ["Ag", "1d", 0.5, 0.5, 0.1222], ["Ag", "1d", 0.5, 0.5, 0.7904]], "relaxed_in": "r²SCAN", "starting_structure": "a guess, made by putting other elements into a known structure and scaling its cell"}, "values": {"sites": {"Y1": {"Vzz_1e21_V_per_m2": 1.87, "asymmetry": 0.19}, "Y2": {"Vzz_1e21_V_per_m2": 2.58, "asymmetry": 0.34}, "Pt": {"Vzz_1e21_V_per_m2": 22.9, "asymmetry": 0.57, "Vzz_axis": "along a"}, "Ag1": {"Vzz_1e21_V_per_m2": 10.3, "asymmetry": 0.19}, "Ag2": {"Vzz_1e21_V_per_m2": 14.6, "asymmetry": 0.39}, "Ag3": {"Vzz_1e21_V_per_m2": 9.27, "asymmetry": 0.06}}}, "ground_state": {"method": "r²SCAN", "program": "dft", "energy_above_hull_meV_per_atom": 127, "magnetic_order": "none"}, "notes_on_the_results": {"notes": ["By Löwdin's projections in the DFT code, Pt's d orbitals hold 9.13 electrons, and dxy + dx²−y² − (dxz + dyz)/2 − dz² is −0.04, with z along the axis of Vzz. These counts move charge from anions to cations, so they compare only between sites with like neighbours, and to about 0.03 electron. A positive imbalance makes Vzz more positive, but uneven p orbitals, which aren't counted, often outweigh it.", "The gradient at Pt is what is left of large parts that cancel.", "At Y1, Y2, Ag1, Ag2 and Ag3, a coarser mesh of k-points may change the gradient by up to a quarter, or by 0.04 × 10²¹ V/m² where it is small.", "The remaining notes are on the crystal's structure and ground state.", "The crystal's relaxation moved far from the starting structure."]}, "run_times": {"this_property": ["r²SCAN single point with electric field gradients (6 atoms, 3,094 k-points): 1.9 min on 4 vCPUs (Intel Xeon).", "r²SCAN single point with electric field gradients on a coarser k-mesh as a check (6 atoms, 1,440 k-points): 33 s on 4 vCPUs (Intel Xeon).", "r²SCAN single point (6 atoms, 720 k-points): 46 s on 4 vCPUs (AMD EPYC).", "Together these used 13 vCPU-minutes."]}}